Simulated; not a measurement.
{"title": "Diffusion of Ir through ordered TiAlN₂, as an interstitial", "series": ["Guests in ordered TiAlN₂, between the sites", "Ir in conducting nitrides, between the sites"], "method": "Plane-wave PAW DFT in our DFT code, in a neutral periodic cell of the ideal crystal, of fixed size, at 0 K, with no zero-point energy or spin–orbit coupling. The learned potential PET-OMat-S 1.0 proposed starting structures, and gives none of the values. r²SCAN relaxed them with quicker settings: a 2×2×2 k-mesh, a smearing of 0.2 eV, coarser grids, larger cores for a host's late metals, and plane waves that fade out around 390 eV. r²SCAN's energies are single points at those structures, on a 6×6×6 mesh (interpolated from a coarser one) with that cutoff at 570 eV and a search for lower electronic and magnetic states, and are extrapolated from a smearing of 0.1 eV to none. PBEsol, RPBE and optB86b-vdW gave single points on the coarse mesh, with spin only where r²SCAN has moments and with those structures stretched to each one's own lattice, and take r²SCAN's correction for the mesh.", "search": "The potential found 18 forms and tried 64 paths between them. r²SCAN then made 19 relaxations, screened the saddles that could matter by single points, and made 8 climbing-image elastic bands, from bent starts. No saddle's vibrations were calculated. The search lets the guest push out a host atom that stays near, but adds no other defect to the ideal crystal. This is diffusion through the perfect lattice, while in a real film grain boundaries are often much faster.", "definitions": "The migration barrier is the highest saddle of the lowest path found on which the guest can travel without end, over the defect's lowest form. The highest saddle over the guest's own element is the solution energy plus the barrier. The guest comes from face-centred cubic Ir. A relaxation volume is by how much the defect would swell the crystal at a fixed shape (which the bulk modulus also assumes), and directions are on the conventional cell's three axes.", "known_errors": "Interstitials' barriers in compounds haven't been checked against measurements. In tests, a final mesh 1.6 times as dense moved 9 barriers by 0.01 eV on average (0.4% of their size, and 0.03 eV at most), and 21 vacancies' formation energies by 0.03 eV on average (1.4% of their size, and 0.13 eV at most). Cells of twice the size moved 14 barriers by 0.09 eV on average (3.0% of their size, and 0.39 eV at most), and 12 vacancies' formation energies by 0.07 eV on average (2.3% of their size, and 0.29 eV at most). VASP in our DFT code's place moved 7 barriers by 0.01 eV on average (0.3% of their size, and 0.02 eV at most), and 4 vacancies' formation energies by 0.01 eV on average (0.3% of their size, and 0.02 eV at most). The search can miss a lower path or form. Of 53 routes that a test searched again, twice as hard and with other potentials, 4 ended with a saddle or a resting form over 0.1 eV lower, and 2 with one that much higher, by up to 23% of the barrier. ", "host": {"name": "ordered TiAlN₂", "structure": "rock salt with its two metals in the γ-LiFeO₂ order, as a model of the random alloy", "space_group": "I4_1/amd (141)", "r²SCAN lattice constants, Å": [4.155, 4.155, 8.316], "r²SCAN bulk modulus, GPa": 278, "supercell": "128 sites, at least 11.75 Å from their images", "formation energy, eV per atom": {"r²SCAN": -1.56, "PBEsol": -1.51, "RPBE": -1.14, "optB86b-vdW": -1.54}, "r²SCAN mean Bader charges, e": {"Ti": 1.84, "Al": 2.54, "N": -2.19}}, "values": {"migration barrier, eV": {"r²SCAN": 2.15, "PBEsol": 2.0, "RPBE": 1.98, "optB86b-vdW": 2.04}, "solution energy, eV": {"r²SCAN": 9.4, "PBEsol": 9.39, "RPBE": 8.59, "optB86b-vdW": 9.16}, "highest saddle over the guest's own element, eV": {"r²SCAN": 11.55, "PBEsol": 11.39, "RPBE": 10.57, "optB86b-vdW": 11.2}, "directions": "That barrier is for travel along [1 0 0] or any equivalent.", "migration barrier in all three dimensions, eV": {"r²SCAN": 2.39, "PBEsol": 2.12, "RPBE": 2.15, "optB86b-vdW": 2.19}, "agreement": "r²SCAN, PBEsol, RPBE and optB86b-vdW put the migration barrier from 1.98 to 2.15 eV, a spread of 8% of r²SCAN's value."}, "rates": {"about": "Each is log₁₀ of a rate in s⁻¹, as ν exp(−E/kT) with that functional's energy. ν is 3.6 THz, the frequency in a sine-shaped well of the limiting hop's r²SCAN height, length and mass. That leaves out the entropy and the number of equivalent hops, which can add two or more decades, and an error of 0.1 eV is 0.75 decades at 400 °C.", "one interstitial's passages over the highest saddle": {"100 °C": {"r²SCAN": -16.5, "PBEsol": -14.5, "RPBE": -14.2, "optB86b-vdW": -15.0}, "400 °C": {"r²SCAN": -3.6, "PBEsol": -2.4, "RPBE": -2.3, "optB86b-vdW": -2.7}, "800 °C": {"r²SCAN": 2.4, "PBEsol": 3.2, "RPBE": 3.3, "optB86b-vdW": 3.0}}}, "the lowest form, in r²SCAN": {"form": "The guest lies off the sites, 1.47 Å from the nearest.", "guest's nearest atoms' distances, Å": {"N": [1.96, 1.96, 2.39, 2.39], "Al": [2.18, 2.18], "Ti": [2.39, 2.39]}, "guest's Bader charge, e": -0.88, "guest's Bader volume, Å³": 16.5, "guest's moment, μB": 0.0, "relaxation volume, Å³": 28.7, "atoms around the guest (x y z from it, Å)": "N 1.44 -0.39 -1.27; N -1.44 -0.39 1.28; Al -1.47 -0.78 -1.41; Al 1.47 -0.78 1.41; N -1.08 1.77 -1.18; Ti 1.13 1.74 -1.18; Ti -1.13 1.74 1.19; N 1.08 1.77 1.18; Ti 1.01 -2.39 -0.98; Ti -1.00 -2.39 0.98; N -1.12 -2.62 -1.22; N 1.12 -2.62 1.22; N -1.06 -0.44 -3.15; N 1.06 -0.44 3.15; Ti 1.07 -0.43 -3.19; Ti -1.07 -0.43 3.19; N -3.23 -0.45 -0.97; N 3.23 -0.45 0.97; Al -3.25 -0.45 1.05; Al 3.25 -0.45 -1.04"}, "the highest saddle, in r²SCAN": {"on a hop in which": "the guest moves 2.08 Å", "guest's nearest atoms' distances, Å": {"N": [1.88, 2.01], "Al": [2.12], "Ti": [2.13, 2.4, 2.4]}, "guest's Bader charge, e": -0.47, "guest's Bader volume, Å³": 14.9, "guest's moment, μB": 0.0, "relaxation volume, Å³": 29.4, "atoms around the guest (x y z from it, Å)": "N -1.36 0.00 -1.31; N 1.34 0.00 1.49; Al 1.75 0.00 -1.20; Ti -1.17 0.00 1.78; Ti -0.94 2.03 -0.88; Ti -0.94 -2.03 -0.88; N 1.29 2.11 -0.71; N 1.29 -2.12 -0.71; Al 1.22 2.07 1.33; Al 1.22 -2.07 1.33; N -0.93 2.11 1.51; N -0.93 -2.11 1.51; Al -0.85 0.00 -3.03; N 1.23 0.00 -2.91; Al -3.12 0.00 -0.82; N -3.02 0.00 1.22"}, "path": {"about": "Energies here are r²SCAN's with the quicker settings, over form A, which is the lowest with the final ones. These hops can be repeated without end, and each round advances the guest by 2.08 Å along [1 0 0] on average.", "forms": {"A": {"energy, eV": 0.0, "form": "The guest lies off the sites, 1.47 Å from the nearest."}}, "hops": [{"from": "A", "to": "A", "in which": "the guest moves 2.08 Å", "top, eV": 2.18}]}, "run_times": ["r²SCAN relaxation of the perfect supercell, in our DFT code (128 atoms): 61 s on 16 vCPUs (AMD EPYC).", "r²SCAN single points at the full cutoff, on the fine mesh with a search for lower electronic states, and on the coarse mesh, in our DFT code (128 atoms): 1,390 s on 16 vCPUs (Intel Xeon).", "single points in PBEsol, RPBE, optB86b-vdW, in our DFT code (128 atoms): 119 s on 8 vCPUs (AMD EPYC).", "relaxations of a reference crystal or molecule in each functional, in our DFT code, 10 runs (1 to 8 atoms): 6 to 370 s each on 8 vCPUs (AMD EPYC, Intel Xeon).", "a search for forms and paths with the learned potential PET-OMat-S 1.0, which only proposes structures (129 atoms): 1,366 s on 8 vCPUs (AMD EPYC).", "a stretch of the search for the lowest path, which is many r²SCAN relaxations and elastic bands, in our DFT code (129 atoms): 423 s on one H100.", "r²SCAN single points at the full cutoff, on the fine mesh with a search for lower electronic states, and on the coarse mesh, in our DFT code, 3 runs (129 atoms): 66 to 82 s each on one H100.", "single points in PBEsol, RPBE, optB86b-vdW, in our DFT code (129 atoms): 20 s on one H100."]}